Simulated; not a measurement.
{"property": "segregation of a dopant, solute or vacancy to a planar fault", "host": "ZrN", "host_structure": "rock-salt", "fault": "coherent twin boundary through the cations on (1 1 1)", "guest": "Co on a site of Zr", "series": ["Guests on sites of Zr at the coherent twin boundary through the cations on (1 1 1) in rock-salt ZrN"], "definition": "A segregation energy is that of the cell with the guest at a site, less that with it at the reference, 8.0 Å from the fault's middle. A negative one means that the fault binds the guest. The crystal is mirrored across the boundary.", "method": "r²SCAN, with plane waves and PAW, in a fixed periodic cell of 252 sites, in which the faults lie 19 Å apart and the guest 9.7 Å from its images. The learned potential PET-MAD, which knows no charge, relaxed 12 starts, with the guest or its neighbours pushed off each site. r²SCAN relaxed every atom, from each ideal site and from a form off it, keeping each start's symmetry. The plane waves faded out smoothly about a cutoff of 510 eV, with Gaussian smearing of 0.2 eV, and energies are taken to zero width. It was relaxed on 3×3×1 k-points, and its energy is on 8×8×2. The DFT code's search for lower electronic states ran on each final structure, on the coarser mesh, and included magnetic ones. PBEsol and RPBE repeated the main sites as single points on r²SCAN's structures, at 480 and 480 eV. The structures were scaled by 0.993 for PBEsol and 1.007 for RPBE, which brings the pure host to that functional's own volume. There is no spin–orbit coupling, and no vibration or temperature. Neighbours are listed out to 2.80 Å, or to 1.22 times the nearest one's distance if that is more. The guest was also pushed 0.3 Å and relaxed again, at the twin's own site along the normal and both ways in the plane, and at the farthest site along the normal.", "known_errors": "These segregation energies haven't been checked against measurements. Wider or longer cells, or denser k-meshes, moved the energies of ten substitutional solutes in nonmagnetic elemental metals by 0.005 eV (5%) on average, and at most by 0.02. Larger cells weren't tried in compounds. A search with three times the starts and no symmetry changed one of 13 cases drawn at random, none of them an interstitial, by over 0.01 eV. That was Ni in TiN, by 0.06, which can leave its site in several directions. A metal's expansion is an estimate, corrected by the finer mesh's stress and a guessed stiffness, and can differ by 0.05 Å from its relaxed structure's.", "doubts": ["Some of these results are doubtful; see the notes after them."], "segregation_energy_on_the_site_nearest_the_fault's_middle_eV": {"r2SCAN": 0.828, "PBEsol": -0.126, "RPBE": 0.142}, "agreement": "The methods disagree on the sign. They span 0.954, or 261% of their mean size.", "lowest_site_near_the_fault": {"height_ang": -2.68, "segregation_energy_eV": {"r2SCAN": 0.07, "PBEsol": 0.007, "RPBE": 0.032}}, "sites": [{"height_ang": 0.0, "segregation_energy_eV": {"r2SCAN": 0.828, "PBEsol": -0.126, "RPBE": 0.142}, "r2SCAN": {"without_the_guest": {"neighbours_ang": "6 N at 2.339", "bader_charge_e": 1.74}, "neighbours_ang": "3 N at 2.030, 3 Zr at 2.656", "move_off_the_site_ang": 0.77, "bader_charge_e": 0.46, "moment_muB": 1.44, "segregation_on_the_coarser_mesh_eV": 0.734}}, {"height_ang": -2.68, "segregation_energy_eV": {"r2SCAN": 0.07, "PBEsol": 0.007, "RPBE": 0.032}, "r2SCAN": {"without_the_guest": {"neighbours_ang": "3 N at 2.266, 3 N at 2.285", "bader_charge_e": 2.06}, "neighbours_ang": "3 N at 2.249, 3 N at 2.386", "move_off_the_site_ang": 0.19, "bader_charge_e": 0.82, "moment_muB": 1.98, "segregation_on_the_coarser_mesh_eV": 0.093}}, {"height_ang": -5.34, "segregation_energy_eV": {"r2SCAN": -0.054}, "r2SCAN": {"without_the_guest": {"neighbours_ang": "3 N at 2.289, 3 N at 2.311", "bader_charge_e": 1.95}, "neighbours_ang": "3 N at 2.282, 3 N at 2.369", "move_off_the_site_ang": 0.11, "bader_charge_e": 0.82, "moment_muB": 1.98, "segregation_on_the_coarser_mesh_eV": -0.09}}, {"height_ang": -7.97, "role": "the reference", "stands_at_eV": 0.0, "r2SCAN": {"without_the_guest": {"neighbours_ang": "3 N at 2.286, 3 N at 2.297", "bader_charge_e": 1.98}, "neighbours_ang": "3 N at 2.301, 3 N at 2.341", "move_off_the_site_ang": 0.05, "bader_charge_e": 0.82, "moment_muB": 1.99}}], "change_in_the_fault's_energy_for_each_percent_of_those_sites_mJ_per_m2": {"about": "It's an estimate for dilute guests spread at random, with no segregation. One part sums the energies on the 3 atomic planes of Zr nearest the fault, and is uncertain by about 2.8, from the reference alone. The other is from the fault's own stress, as each per cent changes the lattice by −0.046%, taken as alike along all axes.", "r2SCAN": 14.6, "its_parts": {"from_the_sites": 17.0, "from_the_lattice": -2.5}}, "relaxation_volume_at_the_reference_from_the_cell's_pressure_r2SCAN_ang3": -3.4, "clean_fault_r2SCAN": {"energy_mJ_per_m2": 43.8, "expansion_along_the_normal_ang": 0.08, "volume_for_each_site_ang3": 12.1}, "perfect_crystal_r2SCAN": {"space_group": "Fm-3m (225)", "unstrained_cell_to_which_the_indices_refer": {"a_ang": 4.586, "b_ang": 4.586, "c_ang": 4.586, "alpha": 90.0, "beta": 90.0, "gamma": 90.0}, "bulk_modulus_at_fixed_shape_and_sites_GPa": 262}, "structures_r2SCAN": {"about": "The atoms are those nearest the guest, in Å from it, with z along the fault's normal.", "cell_ang": [[9.729, 0.0, 0.0], [-4.864, 8.425, 0.0], [0.0, 0.0, 37.212]], "at_a_height_of_0.0_ang": ["Co 0.000 0.000 0.000", "N -1.670 -0.964 -0.635", "N 0.000 1.928 -0.635", "N 1.670 -0.964 -0.635", "Zr 1.611 0.930 -1.895", "Zr 0.000 -1.860 -1.895", "Zr -1.611 0.930 -1.895", "N -1.697 -0.980 2.232", "N 0.000 1.959 2.232", "N 1.697 -0.980 2.232", "N 0.000 0.000 -3.251", "Zr 1.592 2.806 0.782", "Zr -1.634 -2.782 0.782", "Zr 3.226 -0.025 0.782", "Zr 1.634 -2.782 0.782", "Zr -3.226 -0.025 0.782", "Zr -1.592 2.806 0.782", "N 3.228 1.864 -0.628", "N 0.000 -3.728 -0.628", "N -3.228 1.864 -0.628", "Zr 1.586 0.916 3.393", "Zr 0.000 -1.831 3.393", "Zr -1.586 0.916 3.393", "Zr 3.255 -1.879 -1.926", "Zr 0.000 3.758 -1.926", "Zr -3.255 -1.879 -1.926"], "at_the_reference": ["Co 0.000 0.000 0.000", "N 0.000 1.901 -1.295", "N -1.647 -0.952 -1.295", "N 1.647 -0.952 -1.295", "N 1.637 0.945 1.380", "N -1.637 0.945 1.380", "N 0.000 -1.891 1.381", "Zr 1.603 0.925 -2.567", "Zr -1.603 0.925 -2.567", "Zr 0.000 -1.852 -2.567", "Zr 1.601 2.771 0.057", "Zr 3.201 -0.001 0.057", "Zr -3.201 -0.001 0.057", "Zr -1.601 2.771 0.057", "Zr -1.601 -2.773 0.056", "Zr 1.601 -2.773 0.056", "Zr 0.000 1.842 2.636", "Zr -1.596 -0.922 2.636", "Zr 1.596 -0.922 2.636", "N 0.000 -0.001 -3.900", "N 3.242 1.871 -1.272", "N -3.242 1.871 -1.272", "N 0.000 -3.744 -1.272", "N 0.000 3.744 1.357", "N 3.243 -1.873 1.357", "N -3.243 -1.873 1.357", "N 0.000 -0.001 4.021"]}, "notes_on_the_results": {"doubts": ["The two farthest sites differ by 0.054 eV, or 7% of the largest energy near the fault, so the reference is that uncertain.", "In PBEsol the largest moments at the main sites are 1.94, 0 and 1.93 μB, unlike r²SCAN's, so its energies are of another magnetic state."]}, "run_times": ["r²SCAN relaxation of the perfect crystal, in the DFT code (2 atoms): 22 s on 8 vCPUs (AMD EPYC).", "a search of a boundary's structures on the learned potential PET-MAD (28 atoms): 44 s on 16 vCPUs (Intel Xeon).", "r²SCAN relaxation of a fault, with single points of it and of the perfect crystal, in the DFT code (28 atoms): 509 s on 16 vCPUs (AMD EPYC).", "a search of a guest's sites and forms on the learned potential PET-MAD (252 atoms): 95 s on 16 vCPUs (AMD EPYC).", "r²SCAN runs of the wide cell without a guest, in the DFT code, 2 runs (252 atoms): 182 to 936 s each on 16 vCPUs (AMD EPYC).", "r²SCAN relaxation and single point of a guest at one site, in the DFT code, 5 runs (252 atoms): 1,528 to 1,698 s each on 32 vCPUs (AMD EPYC).", "r²SCAN relaxation and single point of a guest at one site, in the DFT code, 7 runs (252 atoms): 97 to 200 s each on one H100.", "PBEsol search for the perfect crystal's volume, in the DFT code (2 atoms): 23 s on 8 vCPUs (Intel Xeon).", "PBEsol single points on r²SCAN's structures, in the DFT code, 3 runs (252 atoms): 43 to 70 s each on one H100.", "RPBE search for the perfect crystal's volume, in the DFT code (2 atoms): 23 s on 8 vCPUs (Intel Xeon).", "RPBE single points on r²SCAN's structures, in the DFT code, 3 runs (252 atoms): 46 to 75 s each on one H100."]}